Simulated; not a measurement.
{"formula": "YScIr", "space_group": "Pnma", "property": "plasma frequency and Fermi velocity", "method": {"name": "r²SCAN", "program": "The DFT code and BoltzTraP2 26.3.1", "known_error": "In our tests on 28 metals, its plasma frequencies missed the measured ones by 13% in the median and were mostly too high, most of all in the magnets Fe and FeSn, at 1.7 and 2.6 times the measured."}, "notes": ["BoltzTraP2 interpolated the bands from 6391 irreducible k-points. The sums over the Fermi surface are at 300 K, without spin–orbit coupling. The plasma frequency is Drude's, unscreened. All electrons are taken to have one mean free path λ, which isn't calculated. Correlations that make electrons heavier are left out."], "caution": "The crystal's structure or ground state is in some doubt; see the notes after the results.", "structure": {"cell": {"a": 7.097, "b": 4.211, "c": 8.822}, "sites": [["Y", "4c", 0.0127, 0.25, 0.1732], ["Sc", "4c", 0.1414, 0.25, 0.5642], ["Ir", "4c", 0.263, 0.25, 0.8955]], "relaxed_in": "r²SCAN", "starting_structure": "a guess, made by putting other elements into another crystal's structure, and relaxing or resizing it with learned potentials"}, "values": {"plasma_frequency_eV": 2.06, "rms_fermi_velocity_1e5_m_per_s": 2.2, "resistivity_times_mean_free_path_1e-16_ohm_m2": 28.7, "lowest_plasma_frequency_eV": 1.83, "highest_plasma_frequency_eV": 2.25, "resistivity_times_mean_free_path_along_best_axis_1e-16_ohm_m2": 25.0, "resistivity_times_mean_free_path_along_worst_axis_1e-16_ohm_m2": 34.5}, "ground_state": {"method": "r²SCAN", "program": "dft", "energy_above_hull_meV_per_atom": 0, "magnetic_order": "none"}, "notes_on_the_results": {"notes": ["The plasma frequency is 2.25 eV along b, 2.08 along c and 1.83 along a, with a root mean square of 2.06. On their own k-mesh, these sums have 0.74 states per eV and atom at the Fermi level.", "The resistivity times λ is 25.0 × 10⁻¹⁶ Ω m² along b, 28.1 along c and 34.5 along a, with a harmonic mean of 28.7.", "The remaining notes are on the crystal's structure and ground state.", "Learned potentials relaxed some other structures of this formula and put them higher, and DFT didn't calculate them, so one may still be lower."]}, "run_times": {"this_property": ["r²SCAN single point with band energies, 17 runs (12 atoms, 168 k-points): from 10 s (bands at 156 k-points) to 52 s (bands at 1,200 k-points) on 16 vCPUs (AMD EPYC), summing to 8.6 min.", "BoltzTraP2, band interpolation and Boltzmann transport, 5 runs (12 atoms, 8 bands): from 3 s (60 irreducible k-points) to 41 s (2,400 irreducible k-points) on 4 vCPUs (AMD EPYC), summing to 57 s.", "BoltzTraP2, band interpolation and Boltzmann transport (12 atoms, 8 bands, 6,391 irreducible k-points): 2.4 min on 32 vCPUs (Intel Xeon).", "Together these used 3.6 vCPU-hours."]}}